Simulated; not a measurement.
{"material": "R-3 CrGeTe₃(0001) on P-3m1 AgScSe₂(10-10)", "family": "junctions of semiconductors and insulators", "design": {"substrate": "AgScSe2", "film": "CrGeTe3", "fit": 1}, "method": "One abrupt interface between two stoichiometric slabs in vacuum, at 0 K, with the film strained to the substrate. Indices are on the axes of each space group's standard setting. Each crystal was relaxed beforehand in r²SCAN+rVV10 in VASP. The learned potential PET-MAD ranked its faces and endings, and with D3 chose the arrangement, and but for magnetic metals and some other magnets set the film's thinning and inner displacements and each slab's far face, which DFT holds as they are. r²SCAN+rVV10 in our DFT code (PAW, 480 eV, dipole correction) relaxed up to 6 Å on each side of the interface, and the same atoms of each slab alone, for up to three pairs of endings. The values are those of the pair with the highest work of separation less the cost of its two cuts, which is the potential's less what the bare slabs gain in DFT. Band edges are those of the unstrained bulk crystals in HSE06, plus any spin–orbit shift, lined up by the atoms' potentials in each slab's middle, and followed to the interface along any field there. The spin–orbit shifts of CrGeTe₃ are HSE06's own, on that build. They're how far the whole zone's edges move, against the mean potential, when the coupling is turned on. The spin–orbit shifts of AgScSe₂ are from r²SCAN in VASP.", "check_against_measurements": {"summary": "The valence offsets were compared with published measurements on 103 pairs, whatever face was measured, and the conduction offsets on 40, many of them derived from measured gaps. They were 0.91 and 0.93 eV off (root mean square). Half of the valence offsets were within 0.38 eV, but 19 missed by over 1 eV, and the worst by 3.9 eV. Sorted afterwards, those with a face that is said to be made neutral by a partly filled plane, or with a warning of a field, did no better than predicting no change, and those with a gap of over 6 eV were about 1.2 eV off. The work and the dipole are unchecked. About a fifth of the library was added after this comparison: most of its magnets, ordered alloys and semimetals, every crystal of over 24 atoms, and those with Pr, Nd or a noble gas.", "properties": {"valence offset": {"bar": "missed, with a mean error in a change of 0.92 eV, against a bar of 0.35 and 1.76 for predicting no change", "least_change_taken_as_resolved": "0.95 eV"}, "conduction offset": {"bar": "missed, with a mean error in a change of 0.70 eV, against a bar of 0.35 and 1.42 for predicting no change", "least_change_taken_as_resolved": "0.95 eV"}}}, "known_limit": "Our DFT code often warns that a k-mesh, which is shifted off Γ, lacks the crystal's symmetry. For 107 bulk crystals with that warning, the HSE06 gaps were within 0.1 eV of VASP's. Its effect on the slabs is untested.", "warnings": ["HSE06 can miss a magnet's gap by over 1 eV. It makes those of iron(III)'s and chromium(III)'s oxides too wide, and those of manganese(II)'s compounds too narrow.", "Nothing tests how far the two crystals would react in time, or whether this interface could be grown. Other faces, endings or oxygen contents can give very different values."], "caution": "Some of these results are doubtful; see the notes after them.", "substrate": {"formula": "AgScSe2", "space_group": "P-3m1", "lattice_lengths_A": [3.885, 3.885, 6.591], "face": "(10-10)", "cells_in_the_ending": 1, "outer_planes_before_relaxing": "Se, AgSc at 1.1 Å, Se at 2.2 Å", "on_the_relaxed_bare_face": "each element's outermost atom lies at a depth of 0.0 Å for Se, 1.2 Å for Ag and 1.2 Å for Sc", "hse06_gap_eV": 1.35, "r2scan_rvv10_gap_without_spin_orbit_coupling_eV": 0.91, "spin_orbit_coupling_included": true, "bare_ionisation_energy_eV": 5.8, "bare_electron_affinity_eV": 4.45}, "film": {"formula": "CrGeTe3", "space_group": "R-3", "lattice_lengths_A": [6.875, 6.875, 20.793], "face": "(0001)", "cells_in_the_ending": 1, "outer_planes_before_relaxing": "Te₃, Ge at 0.5 Å, Cr₂ at 1.7 Å, Ge at 2.9 Å", "on_the_relaxed_bare_face": "each element's outermost atom lies at a depth of 0.0 Å for Te, 0.6 Å for Ge and 1.8 Å for Cr", "note": "The lattice lengths are the unstrained crystal's, and the bare levels the strained film's.", "hse06_gap_eV": 0.55, "r2scan_rvv10_gap_without_spin_orbit_coupling_eV": 0.65, "spin_orbit_coupling_included": true, "bare_ionisation_energy_eV": 5.01, "bare_electron_affinity_eV": 4.46}, "fit": "2 cells of CrGeTe₃(0001) on 3 of AgScSe₂(10-10), with [2-1-10] along [0001], in 76.8 Å² and 164 atoms; the film is strained by −2.1% and −4.1% in the plane and +3.4% along its normal", "values": {"valence_offset_eV": 0.66, "conduction_offset_eV": -0.13, "work_of_separation_J_per_m2": 0.27, "shortest_distance_across_A": 3.66, "interface_dipole_eV": -0.12, "alignment": "between types I and II, as the two conduction edges are nearly level"}, "standard_errors": {}, "definitions": {"valence_offset_eV": "The film's valence edge less the substrate's.", "conduction_offset_eV": "The film's conduction edge less the substrate's.", "work_of_separation_J_per_m2": "The energy to part the interface into two relaxed slabs, with the film still strained.", "shortest_distance_across_A": "The shortest distance between an atom of the substrate and one of the film.", "interface_dipole_eV": "How far joining raises the film's levels against the substrate's, from where a common vacuum level puts them."}, "search": ["the learned potential PET-MAD, with D3's dispersion, relaxed 32 placings, and has a work of separation of 0.27 J/m² for this one", "AgScSe₂ ends, before relaxing and in one cell of its face, in Se, AgSc at 1.1 Å, Se at 2.2 Å", "CrGeTe₃ ends, before relaxing and in one cell of its face, in Te₃, Ge at 0.5 Å, Cr₂ at 1.7 Å, Ge at 2.9 Å", "the potential has no spin, and was given Al in place of Cr", "in the search, magnetic CrGeTe₃ kept its bulk's structure throughout"], "other_endings": [], "bonding": "shortest distance across 3.66 Å (Te–Se, the film's atom first); contacts within 1.17 times their covalent radii and 0.7 Å of both atoms' shortest: none", "magnetism": ["bulk CrGeTe₃ is ferromagnetic, with 3.3 µB on Cr and 3.0 µB for each formula unit, which came lowest from 8 collinear starts in VASP's r²SCAN before it was relaxed, though another nearly ties with it; longer and non-collinear orders weren't tried, and the real crystal's may differ", "in our DFT code's spheres, which differ from VASP's, its magnetic atoms nearest the interface have 3.1 µB on Cr, against 3.1 µB on Cr at the bare face; inside the slab they have 3.2 µB on Cr", "CrGeTe₃'s spin–orbit shifts are for one arbitrary direction of its spins", "with spins started as in the bulk, the joined cell has 48.0 µB, and its parts 48.0"], "moments_of_the_structures_atoms_bohr_magnetons": [-0.0, -0.0, 0.0, 0.0, -0.0, 0.0, 0.0, -0.0, -0.0, -0.0, 0.0, -0.0, -0.0, -0.0, -0.0, -0.0, -0.0, -0.0, 0.0, -0.0, -0.0, -0.0, -0.0, -0.0, -0.0, -0.0, -0.0, -0.01, -0.0, -0.0, 0.0, -0.0, -0.0, 0.0, 0.0, -0.0, 0.0, -0.0, 0.0, -0.0, -0.0, -0.0, -0.0, 0.0, -0.0, -0.0, -0.0, -0.0, -0.0, -0.0, -0.0, -0.0, -0.0, -0.0, -0.0, -0.01, -0.0, 0.0, 0.0, -0.0, 0.0, 0.0, 0.0, 0.0, 0.0, -0.0, 0.0, 0.0, -0.0, 0.0, 0.0, 0.0, -0.0, -0.0, 0.0, -0.0, -0.0, -0.0, -0.0, -0.0, -0.0, -0.0, -0.0, -0.01, -0.08, -0.08, -0.08, 0.02, 3.16, 3.15, 0.02, -0.08, -0.08, -0.08, -0.08, -0.08, -0.08, 0.02, 3.16, 3.16, 0.02, -0.08, -0.08, -0.08, -0.08, -0.08, -0.08, 0.02, 3.16, 3.16, 0.02, -0.08, -0.08, -0.08, -0.08, -0.08, -0.08, 0.03, 3.13, 3.14, 0.02, -0.08, -0.08, -0.08, -0.08, -0.08, -0.08, 0.02, 3.16, 3.15, 0.02, -0.08, -0.08, -0.08, -0.08, -0.08, -0.08, 0.02, 3.16, 3.16, 0.02, -0.08, -0.08, -0.08, -0.08, -0.08, -0.08, 0.02, 3.16, 3.16, 0.02, -0.08, -0.08, -0.08, -0.08, -0.08, -0.08, 0.02, 3.14, 3.13, 0.03, -0.08, -0.08, -0.08], "structure": {"cell_A": [[0.0, 6.591, 0.0], [-11.655, 0.0, 0.0], [0.0, 0.0, 64.0]], "symbols": "Se Ag Sc Se Se Ag Sc Se Se Ag Sc Se Se Ag Sc Se Se Ag Sc Se Se Ag Sc Se Se Ag Sc Se Se Ag Sc Se Se Ag Sc Se Se Ag Sc Se Se Ag Sc Se Se Ag Sc Se Se Ag Sc Se Se Ag Sc Se Se Ag Sc Se Se Ag Sc Se Se Ag Sc Se Se Ag Sc Se Se Ag Sc Se Se Ag Sc Se Se Ag Sc Se Te Te Te Ge Cr Cr Ge Te Te Te Te Te Te Ge Cr Cr Ge Te Te Te Te Te Te Ge Cr Cr Ge Te Te Te Te Te Te Ge Cr Cr Ge Te Te Te Te Te Te Ge Cr Cr Ge Te Te Te Te Te Te Ge Cr Cr Ge Te Te Te Te Te Te Ge Cr Cr Ge Te Te Te Te Te Te Ge Cr Cr Ge Te Te Te", "substrate_atoms": 84, "positions_from_the_learned_potential_A": [[-5.83, 1.6, 6.73], [-7.77, 6.53, 7.97], [-7.77, 2.93, 7.91], [-5.83, 4.68, 8.82], [-7.77, 1.69, 10.21], [-5.83, 6.48, 11.15], [-5.83, 3.29, 11.21], [-7.77, 4.83, 12.32], [-5.83, 1.76, 13.44], [-7.77, 0.0, 14.56], [-7.77, 3.3, 14.56], [-5.83, 4.83, 15.68], [-7.77, 1.76, 16.81], [-5.83, 0.0, 17.93], [-5.83, 3.3, 17.93], [-3.89, 4.83, 19.05], [-5.83, 1.76, 20.17], [-7.77, 0.0, 21.29], [-7.77, 3.3, 21.29], [-5.83, 4.83, 22.41], [-7.77, 1.76, 23.54], [-5.83, 0.11, 24.71], [-5.83, 3.3, 24.63], [-3.88, 4.89, 25.64], [-5.82, 1.91, 27.04], [-7.79, 0.07, 27.93], [-7.74, 3.64, 27.92], [-5.81, 5.03, 29.07], [-1.94, 1.6, 6.73], [-3.89, 6.53, 7.97], [-3.89, 2.93, 7.91], [-1.94, 4.68, 8.82], [-3.89, 1.69, 10.21], [-1.94, 6.48, 11.15], [-1.94, 3.29, 11.21], [-3.89, 4.83, 12.32], [-1.94, 1.76, 13.44], [-3.89, 0.0, 14.56], [-3.89, 3.3, 14.56], [-1.94, 4.83, 15.68], [-3.89, 1.76, 16.81], [-1.94, 0.0, 17.93], [-1.94, 3.3, 17.93], [-0.0, 4.83, 19.05], [-1.94, 1.76, 20.17], [-3.89, 0.0, 21.29], [-3.89, 3.3, 21.29], [-1.94, 4.83, 22.41], [-3.89, 1.76, 23.54], [-1.94, 0.1, 24.71], [-1.94, 3.3, 24.63], [-11.65, 4.89, 25.65], [-1.94, 1.91, 27.04], [-3.87, 0.09, 27.88], [-3.88, 3.65, 27.93], [-1.94, 5.02, 29.07], [-9.71, 1.6, 6.73], [-0.0, 6.53, 7.97], [-0.0, 2.93, 7.91], [-9.71, 4.68, 8.82], [-0.0, 1.69, 10.21], [-9.71, 6.48, 11.15], [-9.71, 3.29, 11.21], [-11.66, 4.83, 12.32], [-9.71, 1.76, 13.44], [-11.66, 0.0, 14.56], [-11.66, 3.3, 14.56], [-9.71, 4.83, 15.68], [-11.66, 1.76, 16.81], [-9.71, 0.0, 17.93], [-9.71, 3.3, 17.93], [-7.77, 4.83, 19.05], [-9.71, 1.76, 20.17], [-11.66, 0.0, 21.29], [-11.66, 3.3, 21.29], [-9.71, 4.83, 22.41], [-11.66, 1.76, 23.54], [-9.72, 0.1, 24.73], [-9.71, 3.3, 24.63], [-7.77, 4.89, 25.65], [-9.71, 1.89, 27.03], [-11.62, 0.07, 27.94], [-0.01, 3.64, 27.92], [-9.7, 4.93, 29.09], [-7.53, 1.44, 57.27], [-6.01, 4.77, 57.27], [-3.83, 1.81, 57.27], [-3.85, 5.97, 56.72], [-5.79, 2.67, 55.51], [-7.73, 5.97, 55.46], [-3.85, 5.97, 54.25], [-5.99, 0.61, 53.7], [-7.51, 3.87, 53.7], [-3.87, 3.54, 53.7], [-3.65, 1.44, 50.1], [-2.12, 4.77, 50.1], [-5.77, 5.1, 50.1], [-5.79, 2.67, 49.55], [-1.9, 2.67, 48.34], [-3.85, 5.97, 48.29], [-5.79, 2.67, 47.08], [-2.1, 0.61, 46.53], [-3.63, 3.87, 46.53], [-5.81, 0.24, 46.53], [-5.59, 4.74, 42.93], [-4.06, 1.47, 42.93], [-7.71, 1.81, 42.93], [-1.9, 2.67, 42.38], [-3.85, 5.97, 41.17], [-5.79, 2.67, 41.12], [-1.9, 2.67, 39.92], [-4.04, 3.91, 39.36], [-5.57, 0.58, 39.36], [-1.92, 0.24, 39.36], [-7.53, 1.44, 35.76], [-6.01, 4.77, 35.76], [-3.83, 1.81, 35.76], [-3.85, 5.97, 35.21], [-5.79, 2.67, 34.0], [-7.73, 5.97, 33.96], [-3.85, 5.97, 32.75], [-5.99, 0.61, 32.19], [-7.51, 3.87, 32.19], [-3.87, 3.54, 32.19], [-1.71, 4.74, 57.27], [-0.18, 1.47, 57.27], [-9.65, 5.1, 57.27], [-9.67, 2.67, 56.72], [-11.62, 5.97, 55.51], [-1.9, 2.67, 55.46], [-9.67, 2.67, 54.25], [-0.16, 3.91, 53.7], [-1.69, 0.58, 53.7], [-9.69, 0.24, 53.7], [-9.48, 4.74, 50.1], [-7.95, 1.47, 50.1], [-11.6, 1.81, 50.1], [-11.62, 5.97, 49.55], [-7.73, 5.97, 48.34], [-9.67, 2.67, 48.29], [-11.62, 5.97, 47.08], [-7.93, 3.91, 46.53], [-9.46, 0.58, 46.53], [-11.64, 3.54, 46.53], [-11.42, 1.44, 42.93], [-9.89, 4.77, 42.93], [-1.88, 5.1, 42.93], [-7.73, 5.97, 42.38], [-9.67, 2.67, 41.17], [-11.62, 5.97, 41.12], [-7.73, 5.97, 39.92], [-9.87, 0.61, 39.36], [-11.4, 3.87, 39.36], [-7.75, 3.54, 39.36], [-1.71, 4.74, 35.76], [-0.18, 1.47, 35.76], [-9.65, 5.1, 35.76], [-9.67, 2.67, 35.21], [-11.62, 5.97, 34.0], [-1.9, 2.67, 33.96], [-9.67, 2.67, 32.75], [-0.16, 3.91, 32.19], [-1.69, 0.58, 32.19], [-9.69, 0.24, 32.19]], "relaxed_positions_A": [[-5.83, 1.6, 6.73], [-7.77, 6.53, 7.97], [-7.77, 2.93, 7.91], [-5.83, 4.68, 8.82], [-7.77, 1.69, 10.21], [-5.83, 6.48, 11.15], [-5.83, 3.29, 11.21], [-7.77, 4.83, 12.32], [-5.83, 1.76, 13.44], [-7.77, 0.0, 14.56], [-7.77, 3.3, 14.56], [-5.83, 4.83, 15.68], [-7.77, 1.76, 16.81], [-5.83, 0.0, 17.93], [-5.83, 3.3, 17.93], [-3.89, 4.83, 19.05], [-5.83, 1.76, 20.17], [-7.77, 0.0, 21.29], [-7.77, 3.3, 21.29], [-5.83, 4.83, 22.41], [-7.77, 1.76, 23.54], [-5.83, 0.11, 24.76], [-5.83, 3.31, 24.63], [-3.88, 4.89, 25.63], [-5.82, 1.89, 27.02], [-7.78, 0.1, 27.96], [-7.75, 3.64, 27.92], [-5.81, 5.03, 29.03], [-1.94, 1.6, 6.73], [-3.89, 6.53, 7.97], [-3.89, 2.93, 7.91], [-1.94, 4.68, 8.82], [-3.89, 1.69, 10.21], [-1.94, 6.48, 11.15], [-1.94, 3.29, 11.21], [-3.89, 4.83, 12.32], [-1.94, 1.76, 13.44], [-3.89, 0.0, 14.56], [-3.89, 3.3, 14.56], [-1.94, 4.83, 15.68], [-3.89, 1.76, 16.81], [-1.94, 0.0, 17.93], [-1.94, 3.3, 17.93], [0.0, 4.83, 19.05], [-1.94, 1.76, 20.17], [-3.89, 0.0, 21.29], [-3.89, 3.3, 21.29], [-1.94, 4.83, 22.41], [-3.89, 1.76, 23.54], [-1.94, 0.11, 24.76], [-1.94, 3.31, 24.63], [-11.65, 4.89, 25.64], [-1.94, 1.89, 27.02], [-3.87, 0.11, 27.92], [-3.88, 3.65, 27.93], [-1.94, 5.03, 29.03], [-9.71, 1.6, 6.73], [-0.0, 6.53, 7.97], [-0.0, 2.93, 7.91], [-9.71, 4.68, 8.82], [-0.0, 1.69, 10.21], [-9.71, 6.48, 11.15], [-9.71, 3.29, 11.21], [-11.66, 4.83, 12.32], [-9.71, 1.76, 13.44], [-11.66, 0.0, 14.56], [-11.66, 3.3, 14.56], [-9.71, 4.83, 15.68], [-11.66, 1.76, 16.81], [-9.71, 0.0, 17.93], [-9.71, 3.3, 17.93], [-7.77, 4.83, 19.05], [-9.71, 1.76, 20.17], [-11.66, 0.0, 21.29], [-11.66, 3.3, 21.29], [-9.71, 4.83, 22.41], [-11.66, 1.76, 23.54], [-9.71, 0.11, 24.77], [-9.71, 3.3, 24.63], [-7.77, 4.9, 25.64], [-9.71, 1.88, 27.03], [-11.63, 0.1, 27.97], [-0.01, 3.64, 27.92], [-9.7, 4.95, 29.05], [-7.54, 1.47, 57.22], [-6.01, 4.8, 57.22], [-3.83, 1.83, 57.22], [-3.85, 5.99, 56.67], [-5.79, 2.7, 55.46], [-7.73, 5.99, 55.42], [-3.85, 5.99, 54.21], [-5.99, 0.64, 53.65], [-7.52, 3.9, 53.65], [-3.87, 3.56, 53.65], [-3.65, 1.47, 50.05], [-2.12, 4.8, 50.05], [-5.77, 5.13, 50.05], [-5.79, 2.7, 49.5], [-1.91, 2.7, 48.29], [-3.85, 5.99, 48.25], [-5.79, 2.7, 47.04], [-2.1, 0.64, 46.48], [-3.63, 3.9, 46.48], [-5.81, 0.27, 46.48], [-5.59, 4.76, 42.89], [-4.07, 1.5, 42.89], [-7.71, 1.83, 42.89], [-1.91, 2.7, 42.33], [-3.85, 5.99, 41.12], [-5.79, 2.7, 41.08], [-1.91, 2.7, 39.87], [-4.05, 3.93, 39.31], [-5.57, 0.6, 39.31], [-1.93, 0.27, 39.31], [-7.5, 1.44, 35.76], [-6.02, 4.76, 35.75], [-3.84, 1.85, 35.75], [-3.85, 5.97, 35.13], [-5.79, 2.67, 33.98], [-7.73, 5.97, 33.96], [-3.85, 5.97, 32.75], [-6.02, 0.62, 32.18], [-7.51, 3.87, 32.2], [-3.85, 3.48, 32.18], [-1.71, 4.76, 57.22], [-0.18, 1.5, 57.22], [-9.66, 5.13, 57.22], [-9.68, 2.7, 56.67], [-11.62, 5.99, 55.46], [-1.91, 2.7, 55.42], [-9.68, 2.7, 54.21], [-0.16, 3.93, 53.65], [-1.69, 0.6, 53.65], [-9.7, 0.27, 53.65], [-9.48, 4.76, 50.05], [-7.95, 1.5, 50.05], [-11.6, 1.83, 50.05], [-11.62, 5.99, 49.5], [-7.73, 5.99, 48.29], [-9.68, 2.7, 48.25], [-11.62, 5.99, 47.04], [-7.93, 3.93, 46.48], [-9.46, 0.6, 46.48], [-11.64, 3.56, 46.48], [-11.42, 1.47, 42.89], [-9.89, 4.8, 42.89], [-1.89, 5.13, 42.89], [-7.73, 5.99, 42.33], [-9.68, 2.7, 41.12], [-11.62, 5.99, 41.08], [-7.73, 5.99, 39.87], [-9.87, 0.64, 39.31], [-11.4, 3.9, 39.31], [-7.75, 3.56, 39.31], [-1.68, 4.75, 35.75], [-0.21, 1.46, 35.76], [-9.66, 5.17, 35.76], [-9.67, 2.67, 35.22], [-11.62, 5.97, 33.98], [-1.9, 2.67, 33.97], [-9.67, 2.68, 32.85], [-0.18, 3.88, 32.2], [-1.67, 0.61, 32.18], [-9.68, 0.22, 32.2]], "largest_force_eV_per_A": 0.031}, "notes_on_the_results": {"warnings": ["The comparison with measurements had no search of the whole zone, and took every spin–orbit shift from r²SCAN, so it doesn't test how the edges of CrGeTe₃ are found here."]}, "run_times": ["structure search with the learned potential PET-MAD and D3 (164 atoms): 173 s on 16 vCPUs (AMD EPYC).", "r²SCAN+rVV10 potentials and edges of a bulk crystal in our DFT code, 2 runs (4 to 10 atoms): 3 to 16 s each on 16 vCPUs (AMD EPYC).", "HSE06 band edges of a bulk crystal in our DFT code, 2 runs (4 to 10 atoms): 14 to 57 s each on 16 vCPUs (AMD EPYC, Intel Xeon).", "r²SCAN+rVV10 relaxation of a slab in our DFT code (164 atoms): 1,372 s on 60 vCPUs (AMD EPYC).", "r²SCAN+rVV10 single point of a slab in our DFT code (164 atoms): 645 s on 60 vCPUs (Intel Xeon).", "r²SCAN+rVV10 relaxation of a slab in our DFT code, 2 runs (80 to 84 atoms): 108 to 380 s each on 16 vCPUs (AMD EPYC).", "r²SCAN+rVV10 single point of a slab in our DFT code, 2 runs (80 to 84 atoms): 128 to 234 s each on 16 vCPUs (Intel Xeon).", "HSE06 band edges of AgScSe₂, at listed points and over the zone, in our DFT code (4 atoms): 13 s on 16 vCPUs (Intel Xeon).", "HSE06 band edges of CrGeTe₃, at listed points and over the zone, in our DFT code (10 atoms): 70 s on 16 vCPUs (AMD EPYC).", "HSE06 band edges of CrGeTe₃ over the zone, without and with spin–orbit coupling, each started from r²SCAN, in our DFT code (10 atoms): 4,321 s on 16 vCPUs (Intel Xeon)."]}